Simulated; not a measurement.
{"property": "segregation of a dopant, solute or vacancy to a planar fault", "host": "Rh", "host_structure": "fcc", "fault": "top of the slip by 1/6[1 1 -2] on (1 1 1)", "guest": "Be on a site of Rh", "series": ["Guests on sites of Rh at the top of the slip by 1/6[1 1 -2] on (1 1 1) in fcc Rh"], "definition": "A segregation energy is that of the cell with the guest at a site, less that with it at the reference, 9.9 Å from the fault's middle. A negative one means that the fault binds the guest. The crystal has slipped by 0.56 of the vector, where its energy is highest, so a negative one lowers the barrier to slip.", "method": "r²SCAN, with plane waves and PAW, in a fixed periodic cell of 120 sites, in which the faults lie 22 Å apart and the guest 9.3 Å from its images. The learned potential PET-MAD, which knows no charge, relaxed 15 starts, with the guest or its neighbours pushed off each site. r²SCAN relaxed every atom, from each ideal site, keeping each start's symmetry, with each atomic plane's centre held sideways. The plane waves faded out smoothly about a cutoff of 450 eV, with Gaussian smearing of 0.2 eV, and energies are taken to zero width. It was relaxed on 4×4×1 k-points, and its energy is on 7×7×2. The DFT code's search for lower electronic states ran on each final structure, on the coarser mesh, and included magnetic ones. PBEsol and RPBE repeated the main sites as single points on r²SCAN's structures, at 360 and 360 eV. The structures were scaled by 0.995 for PBEsol and 1.014 for RPBE, which brings the pure host to that functional's own volume. There is no spin–orbit coupling, and no vibration or temperature. Neighbours are listed out to 3.28 Å, or to 1.22 times the nearest one's distance if that is more.", "known_errors": "These segregation energies haven't been checked against measurements. Wider or longer cells, or denser k-meshes, moved the energies of ten substitutional solutes in nonmagnetic elemental metals by 0.005 eV (5%) on average, and at most by 0.02. Larger cells weren't tried in compounds. A search with three times the starts and no symmetry changed one of 13 cases drawn at random, none of them an interstitial, by over 0.01 eV. That was Ni in TiN, by 0.06, which can leave its site in several directions. A metal's expansion is an estimate, corrected by the finer mesh's stress and a guessed stiffness, and can differ by 0.05 Å from its relaxed structure's.", "segregation_energy_on_the_site_nearest_the_fault's_middle_eV": {"r2SCAN": -0.075, "PBEsol": -0.103, "RPBE": -0.081}, "agreement": "The methods agree on the sign. They span 0.028, or 32% of their mean size.", "sites": [{"height_ang": -1.14, "segregation_energy_eV": {"r2SCAN": -0.075, "PBEsol": -0.103, "RPBE": -0.081}, "r2SCAN": {"without_the_guest": {"neighbours_ang": "2 Rh at 2.649, 3 Rh at 2.680, 6 Rh at 2.688, 1 Rh at 3.193", "bader_charge_e": -0.01}, "neighbours_ang": "4 Rh at 2.593, 2 Rh at 2.596, 2 Rh at 2.639, 1 Rh at 2.645, 2 Rh at 2.692, 1 Rh at 3.239", "move_off_the_site_ang": 0.05, "bader_charge_e": 1.48, "segregation_on_the_coarser_mesh_eV": -0.083}}, {"height_ang": -3.32, "segregation_energy_eV": {"r2SCAN": -0.074, "PBEsol": -0.062, "RPBE": -0.063}, "r2SCAN": {"without_the_guest": {"neighbours_ang": "3 Rh at 2.680, 9 Rh at 2.687", "bader_charge_e": 0.01}, "neighbours_ang": "2 Rh at 2.618, 3 Rh at 2.634, 2 Rh at 2.646, 3 Rh at 2.651, 2 Rh at 2.656", "move_off_the_site_ang": 0.01, "bader_charge_e": 1.52, "segregation_on_the_coarser_mesh_eV": -0.09}}, {"height_ang": -5.52, "segregation_energy_eV": {"r2SCAN": 0.021}, "r2SCAN": {"without_the_guest": {"neighbours_ang": "12 Rh at 2.687", "bader_charge_e": 0.0}, "neighbours_ang": "2 Rh at 2.634, 5 Rh at 2.645, 5 Rh at 2.654", "move_off_the_site_ang": 0.01, "bader_charge_e": 1.5, "segregation_on_the_coarser_mesh_eV": 0.02}}, {"height_ang": -7.71, "segregation_energy_eV": {"r2SCAN": 0.014}, "r2SCAN": {"without_the_guest": {"neighbours_ang": "12 Rh at 2.688", "bader_charge_e": 0.0}, "neighbours_ang": "2 Rh at 2.639, 5 Rh at 2.647, 4 Rh at 2.651, 1 Rh at 2.657", "move_off_the_site_ang": 0.0, "bader_charge_e": 1.5, "segregation_on_the_coarser_mesh_eV": 0.016}}, {"height_ang": -9.91, "role": "the reference", "stands_at_eV": 0.0, "r2SCAN": {"without_the_guest": {"neighbours_ang": "12 Rh at 2.688", "bader_charge_e": 0.0}, "neighbours_ang": "3 Rh at 2.642, 4 Rh at 2.646, 5 Rh at 2.652", "move_off_the_site_ang": 0.0, "bader_charge_e": 1.5}}], "change_in_the_fault's_energy_for_each_percent_of_those_sites_mJ_per_m2": {"about": "It's an estimate for dilute guests spread at random, with no segregation. One part sums the energies on the 6 atomic planes of Rh nearest the fault, and is uncertain by about 2.2, from the reference alone. The other is from the fault's own stress, as each per cent changes the lattice by −0.09%, taken as alike along all axes.", "r2SCAN": -6.3, "its_parts": {"from_the_sites": -6.6, "from_the_lattice": 0.3}}, "relaxation_volume_at_the_reference_from_the_cell's_pressure_r2SCAN_ang3": -3.7, "clean_fault_r2SCAN": {"energy_mJ_per_m2": 496, "expansion_along_the_normal_ang": 0.06, "volume_for_each_site_ang3": 13.77}, "perfect_crystal_r2SCAN": {"space_group": "Fm-3m (225)", "unstrained_cell_to_which_the_indices_refer": {"a_ang": 3.801, "b_ang": 3.801, "c_ang": 3.801, "alpha": 90.0, "beta": 90.0, "gamma": 90.0}, "bulk_modulus_at_fixed_shape_and_sites_GPa": 281}, "structures_r2SCAN": {"about": "The atoms are those nearest the guest, in Å from it, with z along the fault's normal.", "cell_ang": [[8.063, -4.655, 0.0], [0.0, 9.311, 0.0], [-0.591, 1.21, 22.007]], "at_a_height_of_-1.14_ang": ["Be 0.000 0.000 0.000", "Rh -0.599 1.173 2.231", "Rh 1.295 -0.782 -2.104", "Rh -0.030 1.512 -2.106", "Rh 0.717 -1.108 2.235", "Rh 1.278 2.259 0.064", "Rh 2.596 -0.024 0.065", "Rh -2.638 -0.004 0.047", "Rh -1.322 -2.285 0.050", "Rh -1.353 -0.781 -2.135", "Rh -1.385 2.309 0.016", "Rh 1.307 -2.355 0.018", "Rh -1.961 -1.133 2.316", "Rh 2.076 1.198 2.333", "Rh 2.657 1.533 -2.118", "Rh -0.025 -3.117 -2.136", "Rh -2.712 1.537 -2.137", "Rh -0.619 -3.466 2.318", "Rh -3.310 1.197 2.318", "Rh 0.725 3.526 2.318", "Rh 3.416 -1.136 2.319", "Rh -0.614 -0.354 4.470", "Rh 1.318 0.760 -4.319", "Rh 3.999 -0.790 -2.122", "Rh -1.368 0.760 -4.325", "Rh -0.024 -1.566 -4.325", "Rh -1.366 3.868 -2.137", "Rh 2.667 -3.119 -2.136", "Rh 4.008 2.313 0.059", "Rh -2.710 -3.109 -2.123"], "at_the_reference": ["Be 0.000 0.000 0.000", "Rh -1.321 -2.285 0.000", "Rh 1.323 -2.287 0.002", "Rh -2.644 0.003 0.000", "Rh 1.322 2.292 0.000", "Rh 2.645 0.003 0.001", "Rh -1.322 2.293 0.000", "Rh 1.324 -0.760 -2.164", "Rh 0.000 -1.526 2.167", "Rh -1.324 -0.762 -2.165", "Rh -1.323 0.768 2.166", "Rh 0.001 1.532 -2.165", "Rh 1.326 0.769 2.167", "Rh 0.001 -3.097 -2.186", "Rh -2.684 -1.547 2.187", "Rh 2.684 -1.547 2.187", "Rh -2.684 1.553 -2.186", "Rh 2.685 1.553 -2.185", "Rh 0.000 3.103 2.187", "Rh 0.000 -1.546 -4.382", "Rh 1.342 0.776 -4.382", "Rh -2.689 -3.097 -2.187", "Rh 2.690 -3.097 -2.186", "Rh -1.341 0.777 -4.382", "Rh -1.341 -0.771 4.384", "Rh 1.342 -0.772 4.384", "Rh 4.030 -0.777 -2.186", "Rh 1.341 -3.878 2.188", "Rh 0.000 1.552 4.384", "Rh -4.029 0.783 2.187"]}, "run_times": ["r²SCAN relaxation of the perfect crystal, in the DFT code (1 atoms): 13 s on 8 vCPUs (AMD EPYC).", "r²SCAN single points of the perfect crystal, in the DFT code (10 atoms): 175 s on 8 vCPUs (AMD EPYC).", "r²SCAN relaxations and single points along a slip, in the DFT code, 2 runs (10 atoms): 179 to 1,861 s each on 16 vCPUs (AMD EPYC).", "a search of a guest's sites and forms on the learned potential PET-MAD (120 atoms): 39 s on 16 vCPUs (AMD EPYC).", "r²SCAN runs of the wide cell without a guest, in the DFT code, 2 runs (120 atoms): 538 to 1,125 s each on 16 vCPUs (AMD EPYC, Intel Xeon).", "r²SCAN relaxation and single point of a guest at one site, in the DFT code, 5 runs (120 atoms): 1,688 to 2,492 s each on 16 vCPUs (AMD EPYC, Intel Xeon).", "PBEsol search for the perfect crystal's volume, in the DFT code (1 atoms): 7 s on 8 vCPUs (AMD EPYC).", "PBEsol single points on r²SCAN's structures, in the DFT code, 3 runs (120 atoms): 776 to 1,158 s each on 16 vCPUs (AMD EPYC, Intel Xeon).", "RPBE search for the perfect crystal's volume, in the DFT code (1 atoms): 8 s on 8 vCPUs (AMD EPYC).", "RPBE single points on r²SCAN's structures, in the DFT code, 3 runs (120 atoms): 760 to 1,485 s each on 16 vCPUs (AMD EPYC, Intel Xeon)."]}